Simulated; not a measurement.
{"formula": "K2Li2TiS4", "space_group": "P4_2/mcm", "property": "effective masses", "method": {"name": "r²SCAN without spin–orbit coupling or phonons, as the bare bands' conductivity masses, averaged over each edge's carriers at 300 K", "program": "The DFT code and BoltzTraP2 26.3.1", "known_error": "In our tests against HSE06 with spin–orbit coupling, r²SCAN's mean masses were 8% off for the electrons of 12 semiconductors and 13% off for the holes of nine, which were mostly too light."}, "notes": ["A carrier's mass is the harmonic mean over directions.", "The distance to the next band is the least at one k-point, among the states within 0.1 eV of the edge.", "The remaining notes are on the crystal's structure and ground state.", "The gap in r²SCAN is typically 20 to 30% too narrow, by our tests."], "structure": {"cell": {"a": 5.827, "c": 12.797}, "sites": [["K", "4i", 0.2584, 0.2584, 0], ["Li", "4e", 0, 0.5, 0.25], ["Ti", "2b", 0, 0, 0.25], ["S", "8o", 0.2248, 0.2248, 0.3507]], "relaxed_in": "r²SCAN", "starting_structure": "a guess, made by putting other elements into another crystal's structure, and relaxing or resizing it with learned potentials"}, "values": {"electron_mass_mₑ": 2.5, "electron_masses_by_direction_mₑ": {"in the ab plane": 2.7, "along c": 2.1}, "electron_density_of_states_mass_mₑ": 4.3, "effective_density_of_conduction_states_at_300_K_per_cm3": 2.2e+20, "conduction_bottom_at": "X", "distance_to_the_next_conduction_band_eV": 0.0, "hole_mass_mₑ": 1.3, "hole_masses_by_direction_mₑ": {"in the ab plane": 1.5, "along c": 1.0}, "hole_density_of_states_mass_mₑ": 2.1, "effective_density_of_valence_states_at_300_K_per_cm3": 7.7e+19, "valence_top_at": "X", "distance_to_the_next_valence_band_eV": 0.29}, "ground_state": {"method": "r²SCAN", "program": "dft", "energy_above_hull_meV_per_atom": 0, "magnetic_order": "none"}, "run_times": {"this_property": ["r²SCAN single point with band energies (18 atoms, 32 k-points, bands at 24 k-points): 16 s on 4 vCPUs (AMD EPYC).", "r²SCAN single point with band energies, 5 runs (18 atoms, 32 k-points): from 8 s (bands at 33 k-points) to 24 s (bands at 320 k-points) on 16 vCPUs, summing to 83 s.", "BoltzTraP2, band interpolation and Boltzmann transport (18 atoms, 7 bands, 394 irreducible k-points): 7 s on 4 vCPUs (Intel Xeon).", "Together these used 24 vCPU-minutes."]}}